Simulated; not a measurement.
{"series": "Paramagnetic pairs with a vacancy of O in α-Al₂O₃, at the charge +2", "what_changes": "its partner (a small v is a vacancy)", "about": "These values are gathered from the members' own records, and the series may have further members that aren't given here. A pair of members is compared in the methods that have both. The methods disagree on it if two put it in opposite orders, each by more than any stated margin, and it's otherwise too close to tell if one is within that margin. Signs are counted likewise. A percentage is null where the mean size is within the margin. Agreement between methods doesn't show that they're right.", "quantities": [{"quantity": "the principal hyperfine coupling of ²⁷Al, for the shell and along the axis where it's largest in HSE06, in MHz", "methods_and_checks": ["These are calculated by DFT in VASP, in HSE06, a dielectric-dependent PBE0, r²SCAN and PBEsol, all at HSE06's static structure, with no spin–orbit coupling. Even in the hybrids, a small isotropic part can be off by tens of per cent or more for that reason, as each record's tests on radicals show. Each cell has one k-point. For the same spin density a coupling goes as 1/S. Against measured couplings, HSE06's median error in size was 7% for nuclei other than transition-metal guests' own, which passed our check, and 39% for those, which missed it: d³ and d⁵ ions were too small, and the d⁷ and d⁸ ions of Co, Ni and Cu too large."], "members": [{"member": "Ca_Al, S = 1/2", "HSE06": -23.9, "DD-PBE0": -24.4, "r²SCAN": -21.6, "PBEsol": -17.5}, {"member": "N_O, S = 1/2", "HSE06": -33.2, "DD-PBE0": -34.3, "r²SCAN": -34.7, "PBEsol": -30.5}, {"member": "Zn_Al, S = 1/2", "HSE06": -12.2, "DD-PBE0": -13.1, "r²SCAN": -10.5, "PBEsol": -9.03}], "agreement": {"margin": 1.0, "all methods": {"on_each_member's_sign": {"agree": 3, "disagree": 0}, "on_each_pair's_order": {"agree": 3, "disagree": 0}}, "DD-PBE0 against HSE06": {"on_each_member's_sign": {"agree": 3, "disagree": 0}, "on_each_pair's_order": {"agree": 3, "disagree": 0}, "mean_difference": -0.833, "mean_absolute_difference_as_percent_of_the_mean_size": 3.6, "mean_absolute_difference_in_changes_between_members_as_percent_of_their_mean_size": 2.9}, "r²SCAN against HSE06": {"on_each_member's_sign": {"agree": 3, "disagree": 0}, "on_each_pair's_order": {"agree": 3, "disagree": 0}, "mean_difference": 0.833, "mean_absolute_difference_as_percent_of_the_mean_size": 7.9, "mean_absolute_difference_in_changes_between_members_as_percent_of_their_mean_size": 18.1}, "PBEsol against HSE06": {"on_each_member's_sign": {"agree": 3, "disagree": 0}, "on_each_pair's_order": {"agree": 3, "disagree": 0}, "mean_difference": 4.09, "mean_absolute_difference_as_percent_of_the_mean_size": 17.7, "mean_absolute_difference_in_changes_between_members_as_percent_of_their_mean_size": 17.6}}}, {"quantity": "the principal hyperfine coupling of ¹⁷O, for the shell and along the axis where it's largest in HSE06, in MHz", "methods_and_checks": ["These are calculated by DFT in VASP, in HSE06, a dielectric-dependent PBE0, r²SCAN and PBEsol, all at HSE06's static structure, with no spin–orbit coupling. Even in the hybrids, a small isotropic part can be off by tens of per cent or more for that reason, as each record's tests on radicals show. Each cell has one k-point. For the same spin density a coupling goes as 1/S. Against measured couplings, HSE06's median error in size was 7% for nuclei other than transition-metal guests' own, which passed our check, and 39% for those, which missed it: d³ and d⁵ ions were too small, and the d⁷ and d⁸ ions of Co, Ni and Cu too large."], "members": [{"member": "Ca_Al, S = 1/2", "HSE06": -293.0, "DD-PBE0": -312.0, "r²SCAN": -302.0, "PBEsol": -194.0}, {"member": "N_O, S = 1/2", "HSE06": -23.6, "DD-PBE0": -23.8, "r²SCAN": -26.2, "PBEsol": -23.0}, {"member": "Zn_Al, S = 1/2", "HSE06": -97.6, "DD-PBE0": -106.0, "r²SCAN": -90.9, "PBEsol": -68.4}], "agreement": {"margin": 1.0, "all methods": {"on_each_member's_sign": {"agree": 3, "disagree": 0}, "on_each_pair's_order": {"agree": 3, "disagree": 0}}, "DD-PBE0 against HSE06": {"on_each_member's_sign": {"agree": 3, "disagree": 0}, "on_each_pair's_order": {"agree": 3, "disagree": 0}, "mean_difference": -9.2, "mean_absolute_difference_as_percent_of_the_mean_size": 6.7, "mean_absolute_difference_in_changes_between_members_as_percent_of_their_mean_size": 7.0}, "r²SCAN against HSE06": {"on_each_member's_sign": {"agree": 3, "disagree": 0}, "on_each_pair's_order": {"agree": 3, "disagree": 0}, "mean_difference": -1.63, "mean_absolute_difference_as_percent_of_the_mean_size": 4.4, "mean_absolute_difference_in_changes_between_members_as_percent_of_their_mean_size": 5.8}, "PBEsol against HSE06": {"on_each_member's_sign": {"agree": 3, "disagree": 0}, "on_each_pair's_order": {"agree": 3, "disagree": 0}, "mean_difference": 42.9, "mean_absolute_difference_as_percent_of_the_mean_size": 31.1, "mean_absolute_difference_in_changes_between_members_as_percent_of_their_mean_size": 36.5}}}]}